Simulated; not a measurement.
{"formula": "InHfF5", "space_group": "P2_1/c", "property": "effective masses", "method": {"name": "r²SCAN without spin–orbit coupling or phonons, as the bare bands' conductivity masses, averaged over each edge's carriers at 300 K", "program": "The DFT code and BoltzTraP2 26.3.1", "known_error": "We have no test on bands as narrow as its holes', whose masses depend strongly on the functional, and whose real carriers often hop as small polarons, while in our tests the electrons' masses of 12 semiconductors were 8% off HSE06's."}, "notes": ["A carrier's mass is the harmonic mean over directions.", "The distance to the next band is the least at one k-point, among the states within 0.1 eV of the edge.", "Coordinates of k are in the reciprocal axes of the conventional cell.", "The remaining notes are on the crystal's structure and ground state.", "The gap of a halide in r²SCAN is typically 25 to 35% too narrow, by our tests."], "values": {"electron_mass_mₑ": 1.8, "electron_masses_by_direction_mₑ": {"along b": 0.73, "at 3° from c": 3.8, "at 3° from the normal to the bc plane": 16}, "electron_density_of_states_mass_mₑ": 4.0, "effective_density_of_conduction_states_at_300_K_per_cm3": 2e+20, "conduction_bottom_at": "near k = (0.08, 0, −0.2)", "distance_to_the_next_conduction_band_eV": 0.12, "hole_mass_mₑ": 4.5, "hole_masses_by_direction_mₑ": {"along b": 2.8, "at 4° from c": 3.8, "at 4° from the normal to the bc plane": 24}, "hole_density_of_states_mass_mₑ": 11, "effective_density_of_valence_states_at_300_K_per_cm3": 9.5e+20, "valence_top_at": "near k = (0.46, 0.25, −0.04)", "distance_to_the_next_valence_band_eV": 0.0}, "structure": {"cell": {"a": 7.434, "b": 7.894, "c": 7.834, "beta": 114.32}, "sites": [["In", "4e", 0.0187, 0.0992, 0.2963], ["Hf", "4e", 0.4856, 0.6635, 0.6608], ["F", "4e", 0.1942, 0.7077, 0.5872], ["F", "4e", 0.2308, 0.2218, 0.6763], ["F", "4e", 0.3271, 0.0128, 0.9391], ["F", "4e", 0.4705, 0.7124, 0.9249], ["F", "4e", 0.4801, 0.5626, 0.2023]], "relaxed_in": "r²SCAN", "starting_structure": "a guess, made by putting other elements into another crystal's structure, and relaxing or resizing it with learned potentials"}, "ground_state": {"method": "r²SCAN", "program": "dft", "energy_above_hull_meV_per_atom": 7, "magnetic_order": "none"}, "run_times": {"this_property": ["r²SCAN single point with band energies, 6 runs (28 atoms, 3×3×3 k-mesh): from 16 s (bands at 46 k-points) to 55 s (bands at 257 k-points) on 16 vCPUs (AMD EPYC), summing to 3.8 min.", "r²SCAN single point with band energies (28 atoms, 3×3×3 k-mesh, bands at 2 k-points): 32 s on 4 vCPUs (AMD EPYC).", "BoltzTraP2, band interpolation and Boltzmann transport (28 atoms, 5 bands, 682 irreducible k-points): 21 s on 4 vCPUs (AMD EPYC).", "Together these used 65 vCPU-minutes."]}}